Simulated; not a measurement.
{"material": "Fm-3m Ag(100) on 4H SiC(10-10)", "family": "metals on semiconductors and insulators", "design": {"substrate": "SiC 4H", "film": "Ag", "fit": 1}, "method": "One abrupt interface between two stoichiometric slabs in vacuum, at 0 K, with the film strained to the substrate. Indices are on the axes of each space group's standard setting. Each crystal was relaxed beforehand in r²SCAN+rVV10 in VASP. The learned potential PET-MAD ranked its faces and endings, and with D3 chose the arrangement, and but for magnetic metals and some other magnets set the film's thinning and inner displacements and each slab's far face, which DFT holds as they are. r²SCAN+rVV10 in our DFT code (PAW, 480 eV, dipole correction) relaxed up to 6 Å on each side of the interface, and the same atoms of each slab alone, for up to three pairs of endings. The values are those of the pair with the highest work of separation less the cost of its two cuts, which is the potential's less what the bare slabs gain in DFT. Band edges are those of the unstrained bulk crystals in HSE06, plus any spin–orbit shift from r²SCAN in VASP, lined up by the atoms' potentials in each slab's middle, and followed to the interface along any field there.", "check_against_measurements": {"summary": "The barriers were compared with published measurements on 249 pairs, whatever face was measured and with a pair's two barriers related by its measured gap, and were 0.45 eV off for electrons and 0.53 for holes (root mean square), with the largest misses on wide gaps. Their differences between two substrates under one metal beat predicting none, though for electrons only narrowly without the gaps of over 5 eV, but those between two metals on one substrate didn't: they were 0.44 eV off against 0.38, though 70% of those measured at 0.2 eV or more had the right sign. The works were compared with those of 62 pairs, mostly from liquid drops on ceramics or glass and then raised by 28% (the median by which the solid metals' calculated surface energies exceed their liquids' measured surface tensions), and were 0.76 J/m² too high on average, most of all on nitrides, SiC and diamond, and their differences were worse than predicting none (1.04 against 0.54 J/m²). The dipole is unchecked. Where two metals' barriers were calculated to differ by 0.65 eV or more, the measured difference was typically a third of that, so a ranking of metals is the calculation's, and may not hold in real contacts. The 25 electron barriers that were calculated at 0.6 eV or less, with 1.5 eV or more for holes, were 0.5 eV too low on average. About a fifth of the library was added after this comparison: most of its magnets, ordered alloys and semimetals, every crystal of over 24 atoms, and those with Pr, Nd or a noble gas. Eleven electron barriers with those metals, seven of them Cr's, were then 0.77 eV off, or 0.43 without Cr on BN, which was 2.2 eV too low. Three more were stopped unfinished.", "properties": {"electron barrier": {"bar": "missed, with an error in a change of substrate of 0.63 eV, against a bar of 0.40 and 1.31 for predicting no change", "least_change_taken_as_resolved": "0.65 eV"}, "hole barrier": {"bar": "missed, with an error in a change of substrate of 0.80 eV, against a bar of 0.40 and 1.71 for predicting no change", "least_change_taken_as_resolved": "0.8 eV"}}, "failed": {"a barrier's change between two metals on one substrate": "an error of 0.44 eV, against a bar of 0.40 and 0.38 for predicting no change", "work of separation": "an error in a change of 1.04 J/m², against a bar of 0.45 and 0.54 for predicting no change"}}, "known_limit": "Against measurements of liquid metals on crystals with a gap, this method's works of separation did worse than predicting no change. They are those of ideal, clean faces, and can be many times the measured ones, above all on diamond, SiC and nitrides.", "warnings": ["Nothing tests how far the two crystals would react in time, or whether this interface could be grown. Other faces, endings or oxygen contents can give very different values."], "caution": "Some of these results are doubtful; see the notes after them.", "substrate": {"formula": "SiC", "space_group": "P6_3mc (4H)", "lattice_lengths_A": [3.074, 3.074, 10.063], "face": "(10-10)", "cells_in_the_ending": 1, "outer_planes_before_relaxing": "SiC, Si₂C₂ at 0.9 Å, SiC at 1.8 Å, SiC at 2.7 Å", "on_the_relaxed_bare_face": "each element's outermost atom lies at a depth of 0.0 Å for C and 0.1 Å for Si", "hse06_gap_eV": 3.14, "r2scan_rvv10_gap_without_spin_orbit_coupling_eV": 2.57, "spin_orbit_coupling_included": false, "bare_ionisation_energy_eV": 6.39, "bare_electron_affinity_eV": 3.25}, "film": {"formula": "Ag", "space_group": "Fm-3m", "lattice_lengths_A": [4.083, 4.083, 4.083], "face": "(100)", "cells_in_the_ending": 1, "outer_planes_before_relaxing": "Ag, Ag at 2.0 Å", "note": "The lattice lengths are the unstrained crystal's, and the bare levels the strained film's.", "bare_work_function_eV": 4.32}, "fit": "11 cells of Ag(100) on 3 of SiC(10-10), with [012] along [1-210], in 92.8 Å² and 234 atoms; the film is strained by +2.2% and −1.0% in the plane and −0.8% along its normal", "values": {"electron_barrier_eV": 1.91, "hole_barrier_eV": 1.23, "work_of_separation_J_per_m2": 2.11, "shortest_distance_across_A": 2.19, "interface_dipole_eV": -0.85}, "standard_errors": {}, "definitions": {"electron_barrier_eV": "The substrate's conduction edge less the Fermi level.", "hole_barrier_eV": "The Fermi level less the substrate's valence edge.", "work_of_separation_J_per_m2": "The energy to part the interface into two relaxed slabs, with the film still strained.", "shortest_distance_across_A": "The shortest distance between an atom of the substrate and one of the film.", "interface_dipole_eV": "How far joining raises the film's levels against the substrate's, from where a common vacuum level puts them."}, "search": ["the learned potential PET-MAD, with D3's dispersion, relaxed 32 placings, and has a work of separation of 2.37 J/m² for this one", "SiC ends, before relaxing and in one cell of its face, in SiC, Si₂C₂ at 0.9 Å, SiC at 1.8 Å, SiC at 2.7 Å"], "other_endings": [], "bonding": "shortest distance across 2.19 Å (Ag–C, the film's atom first); contacts within 1.17 times their covalent radii and 0.7 Å of both atoms' shortest: Ag–C 6.5 per nm² at 2.19–2.40 Å, Ag–Si 10.8 per nm² at 2.42–2.94 Å", "structure": {"cell_A": [[-9.222, 0.0, 0.0], [-3.074, -10.063, 0.0], [0.0, 0.0, 43.2]], "symbols": "Si C Si Si C C Si C Si C Si Si C C Si C Si C Si Si C C Si C Si C Si Si C C Si C Si C Si Si C C Si C Si C Si Si C C Si C Si C Si Si C C Si C Si C Si Si C C Si C Si C Si Si C C Si C Si C Si Si C C Si C Si C Si Si C C Si C Si C Si Si C C Si C Si C Si Si C C Si C Si C Si Si C C Si C Si C Si Si C C Si C Si C Si Si C C Si C Si C Si Si C C Si C Si C Si Si C C Si C Si C Si Si C C Si C Si C Si Si C C Si C Si C Si Si C C Si C Ag Ag Ag Ag Ag Ag Ag Ag Ag Ag Ag Ag Ag Ag Ag Ag Ag Ag Ag Ag Ag Ag Ag Ag Ag Ag Ag Ag Ag Ag Ag Ag Ag Ag Ag Ag Ag Ag Ag Ag Ag Ag Ag Ag Ag Ag Ag Ag Ag Ag Ag Ag Ag Ag Ag Ag Ag Ag Ag Ag Ag Ag Ag Ag Ag Ag", "substrate_atoms": 168, "positions_from_the_learned_potential_A": [[-7.69, -7.66, 6.93], [-7.69, -9.37, 6.87], [-3.08, -0.08, 7.48], [-6.15, -5.0, 7.78], [-6.15, -1.87, 7.71], [-6.15, -6.8, 7.48], [-7.69, -2.44, 8.45], [-7.69, -4.37, 8.52], [-9.22, -7.6, 9.43], [-9.22, -9.44, 9.39], [-7.69, -10.06, 10.26], [-7.69, -5.02, 10.32], [-7.69, -1.88, 10.3], [-7.69, -6.89, 10.25], [-6.15, -2.48, 11.16], [-6.15, -4.4, 11.17], [-7.68, -7.55, 12.06], [-7.68, -9.44, 12.06], [-6.15, -10.06, 12.94], [-6.15, -5.03, 12.94], [-6.15, -1.88, 12.94], [-6.15, -6.92, 12.94], [-7.68, -2.52, 13.83], [-7.68, -4.41, 13.83], [-9.22, -7.55, 14.72], [-9.22, -9.44, 14.72], [-7.68, -10.06, 15.61], [-7.68, -5.03, 15.61], [-7.68, -1.88, 15.61], [-7.68, -6.92, 15.61], [-6.15, -2.52, 16.49], [-6.15, -4.41, 16.49], [-7.68, -7.55, 17.38], [-7.68, -9.44, 17.38], [-6.15, -10.06, 18.27], [-6.15, -5.03, 18.27], [-6.15, -1.88, 18.27], [-6.15, -6.92, 18.27], [-7.68, -2.52, 19.16], [-7.68, -4.41, 19.16], [-9.22, -7.53, 20.07], [-9.22, -9.43, 20.05], [-7.68, -10.04, 20.94], [-7.68, -5.04, 20.93], [-7.68, -1.87, 20.91], [-7.69, -6.92, 20.96], [-6.15, -2.54, 21.76], [-6.15, -4.42, 21.8], [-7.7, -7.52, 22.81], [-7.68, -9.41, 22.72], [-9.21, -10.03, 23.6], [-9.21, -5.04, 23.61], [-9.22, -1.84, 23.52], [-9.24, -6.88, 23.61], [-7.68, -2.54, 24.25], [-7.68, -4.34, 24.39], [-4.61, -7.66, 6.93], [-4.61, -9.37, 6.87], [-9.22, -0.08, 7.48], [-3.08, -5.0, 7.78], [-3.08, -1.87, 7.71], [-3.08, -6.8, 7.48], [-4.61, -2.44, 8.45], [-4.61, -4.37, 8.52], [-6.15, -7.6, 9.43], [-6.15, -9.44, 9.39], [-4.61, -10.06, 10.26], [-4.61, -5.02, 10.32], [-4.61, -1.88, 10.3], [-4.61, -6.89, 10.25], [-3.07, -2.48, 11.16], [-3.07, -4.4, 11.17], [-4.61, -7.55, 12.06], [-4.61, -9.44, 12.06], [-3.07, -10.06, 12.94], [-3.07, -5.03, 12.94], [-3.07, -1.88, 12.94], [-3.07, -6.92, 12.94], [-4.61, -2.52, 13.83], [-4.61, -4.41, 13.83], [-6.15, -7.55, 14.72], [-6.15, -9.44, 14.72], [-4.61, -10.06, 15.61], [-4.61, -5.03, 15.61], [-4.61, -1.88, 15.61], [-4.61, -6.92, 15.61], [-3.07, -2.52, 16.49], [-3.07, -4.41, 16.49], [-4.61, -7.55, 17.38], [-4.61, -9.44, 17.38], [-3.07, -10.06, 18.27], [-3.07, -5.03, 18.27], [-3.07, -1.88, 18.27], [-3.07, -6.92, 18.27], [-4.61, -2.52, 19.16], [-4.61, -4.41, 19.16], [-6.15, -7.54, 20.07], [-6.15, -9.43, 20.05], [-4.61, -10.04, 20.94], [-4.61, -5.04, 20.94], [-4.61, -1.87, 20.92], [-4.62, -6.92, 20.95], [-3.07, -2.53, 21.77], [-3.07, -4.41, 21.79], [-4.61, -7.52, 22.79], [-4.6, -9.41, 22.73], [-6.14, -10.01, 23.59], [-6.14, -5.07, 23.62], [-6.15, -1.84, 23.52], [-6.16, -6.93, 23.63], [-4.61, -2.57, 24.28], [-4.6, -4.35, 24.32], [-10.76, -7.66, 6.93], [-10.76, -9.37, 6.87], [-6.15, -0.08, 7.48], [-9.22, -5.0, 7.78], [-9.22, -1.87, 7.71], [-9.22, -6.8, 7.48], [-1.54, -2.44, 8.45], [-1.54, -4.37, 8.52], [-3.07, -7.6, 9.43], [-3.08, -9.44, 9.39], [-10.76, -10.06, 10.26], [-1.54, -5.02, 10.32], [-1.54, -1.88, 10.3], [-10.76, -6.89, 10.25], [-9.22, -2.48, 11.16], [-9.22, -4.4, 11.17], [-10.76, -7.55, 12.06], [-10.76, -9.44, 12.06], [-9.22, -10.06, 12.94], [-9.22, -5.03, 12.94], [-9.22, -1.88, 12.94], [-9.22, -6.92, 12.94], [-1.54, -2.52, 13.83], [-1.54, -4.41, 13.83], [-3.07, -7.55, 14.72], [-3.07, -9.44, 14.72], [-10.76, -10.06, 15.61], [-1.54, -5.03, 15.61], [-1.54, -1.88, 15.61], [-10.76, -6.92, 15.61], [-9.22, -2.52, 16.49], [-9.22, -4.41, 16.49], [-10.76, -7.55, 17.38], [-10.76, -9.44, 17.38], [-9.22, -10.06, 18.27], [-9.22, -5.03, 18.27], [-9.22, -1.88, 18.27], [-9.22, -6.92, 18.27], [-1.54, -2.52, 19.16], [-1.54, -4.41, 19.16], [-3.08, -7.53, 20.07], [-3.07, -9.43, 20.05], [-10.76, -10.04, 20.94], [-10.76, -5.04, 20.93], [-1.54, -1.87, 20.92], [-10.76, -6.92, 20.95], [-9.22, -2.53, 21.75], [-9.21, -4.4, 21.79], [-10.76, -7.51, 22.79], [-10.74, -9.41, 22.72], [-12.28, -10.02, 23.59], [-3.07, -5.07, 23.61], [-3.08, -1.82, 23.55], [-3.08, -6.91, 23.61], [-1.53, -2.56, 24.27], [-1.53, -4.35, 24.32], [-4.42, -9.4, 36.33], [-6.24, -8.49, 34.35], [-4.42, -9.4, 32.31], [-6.21, -8.46, 30.28], [-4.34, -9.29, 28.1], [-6.2, -8.31, 25.62], [-9.73, -2.08, 36.33], [-2.32, -1.17, 34.35], [-9.73, -2.08, 32.31], [-2.31, -1.11, 30.3], [-9.78, -2.0, 28.31], [-2.39, -0.97, 26.2], [-2.47, -5.74, 36.33], [-4.28, -4.83, 34.35], [-2.46, -5.74, 32.31], [-4.25, -4.87, 30.31], [-2.47, -5.85, 28.22], [-4.32, -4.86, 26.43], [-10.85, -8.48, 36.33], [-3.44, -7.57, 34.35], [-10.85, -8.48, 32.31], [-3.45, -7.58, 30.26], [-10.81, -8.45, 28.11], [-3.32, -7.67, 25.75], [-6.94, -1.17, 36.33], [-8.75, -0.25, 34.35], [-6.93, -1.17, 32.31], [-8.77, -0.2, 30.29], [-6.98, -1.09, 28.36], [-8.67, -0.32, 26.12], [-8.89, -4.83, 36.33], [-1.49, -3.91, 34.35], [-8.89, -4.82, 32.31], [-1.48, -3.93, 30.31], [-8.94, -4.93, 28.35], [-1.5, -3.87, 26.48], [-8.06, -7.57, 36.33], [-9.87, -6.66, 34.35], [-8.05, -7.57, 32.31], [-9.89, -6.7, 30.3], [-8.06, -7.58, 28.13], [-9.79, -6.8, 25.87], [-4.14, -0.25, 36.33], [-9.03, -9.4, 34.35], [-4.14, -0.25, 32.31], [-9.01, -9.37, 30.27], [-4.06, -0.11, 28.27], [-8.95, -9.45, 26.06], [-6.1, -3.91, 36.33], [-7.91, -3.0, 34.35], [-6.09, -3.91, 32.31], [-7.94, -2.99, 30.3], [-6.08, -3.99, 28.45], [-7.88, -3.06, 26.58], [-5.26, -6.66, 36.33], [-7.08, -5.74, 34.35], [-5.26, -6.65, 32.31], [-7.09, -5.79, 30.32], [-5.31, -6.74, 28.17], [-7.13, -5.74, 26.21], [-3.3, -3.0, 36.33], [-5.12, -2.08, 34.35], [-3.3, -3.0, 32.31], [-5.12, -2.05, 30.31], [-3.27, -2.98, 28.4], [-5.14, -2.04, 26.6]], "relaxed_positions_A": [[-7.69, -7.66, 6.93], [-7.69, -9.37, 6.87], [-3.08, -0.08, 7.48], [-6.15, -5.0, 7.78], [-6.15, -1.87, 7.71], [-6.15, -6.8, 7.48], [-7.69, -2.44, 8.45], [-7.69, -4.37, 8.52], [-9.22, -7.6, 9.43], [-9.22, -9.44, 9.39], [-7.69, -10.06, 10.26], [-7.69, -5.02, 10.32], [-7.69, -1.88, 10.3], [-7.69, -6.89, 10.25], [-6.15, -2.48, 11.16], [-6.15, -4.4, 11.17], [-7.68, -7.55, 12.06], [-7.68, -9.44, 12.06], [-6.15, -10.06, 12.94], [-6.15, -5.03, 12.94], [-6.15, -1.88, 12.94], [-6.15, -6.92, 12.94], [-7.68, -2.52, 13.83], [-7.68, -4.41, 13.83], [-9.22, -7.55, 14.72], [-9.22, -9.44, 14.72], [-7.68, -10.06, 15.61], [-7.68, -5.03, 15.61], [-7.68, -1.88, 15.61], [-7.68, -6.92, 15.61], [-6.15, -2.52, 16.49], [-6.15, -4.41, 16.49], [-7.68, -7.55, 17.38], [-7.68, -9.44, 17.38], [-6.15, -10.06, 18.27], [-6.15, -5.03, 18.27], [-6.15, -1.88, 18.27], [-6.15, -6.92, 18.27], [-7.68, -2.52, 19.16], [-7.68, -4.41, 19.16], [-9.22, -7.54, 20.06], [-9.22, -9.43, 20.05], [-7.68, -10.05, 20.94], [-7.68, -5.04, 20.93], [-7.68, -1.87, 20.92], [-7.69, -6.92, 20.96], [-6.15, -2.54, 21.77], [-6.15, -4.42, 21.81], [-7.7, -7.52, 22.8], [-7.69, -9.41, 22.73], [-9.22, -10.02, 23.61], [-9.22, -5.04, 23.61], [-9.22, -1.84, 23.55], [-9.24, -6.88, 23.61], [-7.68, -2.55, 24.28], [-7.68, -4.35, 24.39], [-4.61, -7.66, 6.93], [-4.61, -9.37, 6.87], [-9.22, -0.08, 7.48], [-3.08, -5.0, 7.78], [-3.08, -1.87, 7.71], [-3.08, -6.8, 7.48], [-4.61, -2.44, 8.45], [-4.61, -4.37, 8.52], [-6.15, -7.6, 9.43], [-6.15, -9.44, 9.39], [-4.61, -10.06, 10.26], [-4.61, -5.02, 10.32], [-4.61, -1.88, 10.3], [-4.61, -6.89, 10.25], [-3.07, -2.48, 11.16], [-3.07, -4.4, 11.17], [-4.61, -7.55, 12.06], [-4.61, -9.44, 12.06], [-3.07, -10.06, 12.94], [-3.07, -5.03, 12.94], [-3.07, -1.88, 12.94], [-3.07, -6.92, 12.94], [-4.61, -2.52, 13.83], [-4.61, -4.41, 13.83], [-6.15, -7.55, 14.72], [-6.15, -9.44, 14.72], [-4.61, -10.06, 15.61], [-4.61, -5.03, 15.61], [-4.61, -1.88, 15.61], [-4.61, -6.92, 15.61], [-3.07, -2.52, 16.49], [-3.07, -4.41, 16.49], [-4.61, -7.55, 17.38], [-4.61, -9.44, 17.38], [-3.07, -10.06, 18.27], [-3.07, -5.03, 18.27], [-3.07, -1.88, 18.27], [-3.07, -6.92, 18.27], [-4.61, -2.52, 19.16], [-4.61, -4.41, 19.16], [-6.15, -7.54, 20.07], [-6.15, -9.43, 20.05], [-4.61, -10.05, 20.94], [-4.61, -5.04, 20.93], [-4.61, -1.87, 20.93], [-4.62, -6.92, 20.95], [-3.07, -2.53, 21.78], [-3.07, -4.41, 21.8], [-4.62, -7.52, 22.78], [-4.6, -9.42, 22.73], [-6.14, -9.99, 23.62], [-6.15, -5.08, 23.62], [-6.15, -1.84, 23.55], [-6.16, -6.94, 23.63], [-4.61, -2.57, 24.29], [-4.61, -4.36, 24.3], [-10.76, -7.66, 6.93], [-10.76, -9.37, 6.87], [-6.15, -0.08, 7.48], [-9.22, -5.0, 7.78], [-9.22, -1.87, 7.71], [-9.22, -6.8, 7.48], [-1.54, -2.44, 8.45], [-1.54, -4.37, 8.52], [-3.07, -7.6, 9.43], [-3.08, -9.44, 9.39], [-10.76, -10.06, 10.26], [-1.54, -5.02, 10.32], [-1.54, -1.88, 10.3], [-10.76, -6.89, 10.25], [-9.22, -2.48, 11.16], [-9.22, -4.4, 11.17], [-10.76, -7.55, 12.06], [-10.76, -9.44, 12.06], [-9.22, -10.06, 12.94], [-9.22, -5.03, 12.94], [-9.22, -1.88, 12.94], [-9.22, -6.92, 12.94], [-1.54, -2.52, 13.83], [-1.54, -4.41, 13.83], [-3.07, -7.55, 14.72], [-3.07, -9.44, 14.72], [-10.76, -10.06, 15.61], [-1.54, -5.03, 15.61], [-1.54, -1.88, 15.61], [-10.76, -6.92, 15.61], [-9.22, -2.52, 16.49], [-9.22, -4.41, 16.49], [-10.76, -7.55, 17.38], [-10.76, -9.44, 17.38], [-9.22, -10.06, 18.27], [-9.22, -5.03, 18.27], [-9.22, -1.88, 18.27], [-9.22, -6.92, 18.27], [-1.54, -2.52, 19.16], [-1.54, -4.41, 19.16], [-3.08, -7.54, 20.06], [-3.07, -9.43, 20.05], [-10.76, -10.04, 20.94], [-10.75, -5.04, 20.93], [-1.54, -1.87, 20.93], [-10.76, -6.92, 20.95], [-9.22, -2.53, 21.76], [-9.21, -4.4, 21.8], [-10.77, -7.52, 22.78], [-10.75, -9.41, 22.73], [-12.28, -10.01, 23.6], [-3.07, -5.07, 23.6], [-3.08, -1.82, 23.58], [-3.09, -6.91, 23.6], [-1.53, -2.55, 24.29], [-1.54, -4.34, 24.31], [-4.43, -9.41, 36.37], [-6.24, -8.49, 34.38], [-4.42, -9.41, 32.35], [-6.21, -8.47, 30.29], [-4.32, -9.28, 28.11], [-6.17, -8.3, 25.6], [-9.74, -2.09, 36.37], [-2.33, -1.17, 34.38], [-9.73, -2.09, 32.35], [-2.31, -1.13, 30.33], [-9.8, -2.0, 28.31], [-2.36, -0.93, 26.22], [-2.47, -5.75, 36.37], [-4.28, -4.83, 34.38], [-2.47, -5.75, 32.35], [-4.25, -4.88, 30.33], [-2.48, -5.87, 28.21], [-4.35, -4.84, 26.42], [-10.85, -8.49, 36.37], [-3.45, -7.58, 34.38], [-10.85, -8.49, 32.35], [-3.45, -7.59, 30.27], [-10.8, -8.45, 28.12], [-3.28, -7.63, 25.76], [-6.94, -1.17, 36.37], [-8.76, -0.26, 34.38], [-6.94, -1.17, 32.35], [-8.77, -0.21, 30.31], [-6.99, -1.07, 28.35], [-8.68, -0.29, 26.12], [-8.9, -4.83, 36.37], [-1.49, -3.92, 34.38], [-8.89, -4.83, 32.35], [-1.47, -3.93, 30.32], [-8.94, -4.96, 28.35], [-1.52, -3.91, 26.49], [-8.06, -7.58, 36.37], [-9.87, -6.66, 34.38], [-8.05, -7.58, 32.35], [-9.9, -6.71, 30.32], [-8.05, -7.59, 28.15], [-9.76, -6.81, 25.89], [-4.15, -0.26, 36.37], [-9.04, -9.41, 34.38], [-4.14, -0.26, 32.35], [-9.02, -9.38, 30.28], [-4.05, -0.12, 28.28], [-8.94, -9.46, 26.06], [-6.1, -3.92, 36.37], [-7.92, -3.0, 34.38], [-6.1, -3.92, 32.35], [-7.95, -2.99, 30.31], [-6.08, -4.0, 28.47], [-7.88, -3.06, 26.64], [-5.26, -6.66, 36.37], [-7.08, -5.75, 34.38], [-5.26, -6.66, 32.35], [-7.1, -5.8, 30.34], [-5.3, -6.74, 28.16], [-7.14, -5.74, 26.23], [-3.31, -3.0, 36.37], [-5.12, -2.09, 34.38], [-3.3, -3.0, 32.35], [-5.12, -2.05, 30.32], [-3.27, -3.0, 28.42], [-5.11, -2.05, 26.63]], "largest_force_eV_per_A": 0.013}, "notes_on_the_results": {"warnings": ["Alone, the slab of SiC has states deep in its gap, as a face that isn't fully reconstructed does. Its bare levels, the dipole and the work may therefore be far from a real surface's, and so may the line-up where the crystals hardly bond."]}, "run_times": ["structure search with the learned potential PET-MAD and D3 (234 atoms): 485 s on 16 vCPUs (Intel Xeon).", "r²SCAN+rVV10 potentials and edges of a bulk crystal in our DFT code (8 atoms): 9 s on 16 vCPUs (AMD EPYC).", "HSE06 band edges of a bulk crystal in our DFT code (8 atoms): 6 s on 16 vCPUs (AMD EPYC).", "r²SCAN+rVV10 relaxation of a slab in our DFT code, 3 runs (66 to 234 atoms): 49 to 470 s each on 16 vCPUs (AMD EPYC).", "r²SCAN+rVV10 single point of a slab in our DFT code (234 atoms): 299 s on 60 vCPUs (AMD EPYC).", "r²SCAN+rVV10 single point of a slab in our DFT code, 2 runs (66 to 168 atoms): 43 to 117 s each on 16 vCPUs (AMD EPYC)."]}